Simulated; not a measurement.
{"series": "Paramagnetic pairs with C on a site of Al in α-Al₂O₃, at the charge +3", "what_changes": "its partner (a small v is a vacancy)", "about": "These values are gathered from the members' own records, and the series may have further members that aren't given here. A pair of members is compared in the methods that have both. The methods disagree on it if two put it in opposite orders, each by more than any stated margin, and it's otherwise too close to tell if one is within that margin. Signs are counted likewise. A percentage is null where the mean size is within the margin. Agreement between methods doesn't show that they're right.", "quantities": [{"quantity": "the principal hyperfine coupling of ²⁷Al, for the shell and along the axis where it's largest in HSE06, in MHz", "methods_and_checks": ["These are calculated by DFT in VASP, in HSE06, a dielectric-dependent PBE0, r²SCAN and PBEsol, all at HSE06's static structure, with no spin–orbit coupling. Even in the hybrids, a small isotropic part can be off by tens of per cent or more for that reason, as each record's tests on radicals show. Each cell has one k-point. For the same spin density a coupling goes as 1/S. Against measured couplings, HSE06's median error in size was 7% for nuclei other than transition-metal guests' own, which passed our check, and 39% for those, which missed it: d³ and d⁵ ions were too small, and the d⁷ and d⁸ ions of Co, Ni and Cu too large."], "members": [{"member": "C_Al, S = 1/2", "HSE06": -25.1, "DD-PBE0": -25.7, "r²SCAN": -22.1, "PBEsol": -17.4}, {"member": "F_O, S = 1/2", "HSE06": -26.4, "DD-PBE0": -27.3, "r²SCAN": -22.8, "PBEsol": -18.4}, {"member": "Ga_Al, S = 1", "HSE06": -15.7, "DD-PBE0": -16.5, "r²SCAN": -13.7, "PBEsol": -11.2}, {"member": "Mg_Al, S = 3/2", "note": "another state is close", "HSE06": -11.5, "DD-PBE0": -11.8, "r²SCAN": -11.2, "PBEsol": -10.4}, {"member": "Zn_Al, S = 3/2", "note": "another state is close", "HSE06": -8.2, "DD-PBE0": -8.45, "r²SCAN": -7.26, "PBEsol": -6.66}, {"member": "v_Al, S = 5/2", "note": "another state is close", "HSE06": -7.96, "DD-PBE0": -8.21, "r²SCAN": -7.7, "PBEsol": -7.14}], "agreement": {"margin": 1.0, "all methods": {"on_each_member's_sign": {"agree": 6, "disagree": 0}, "on_each_pair's_order": {"agree": 12, "disagree": 0, "too_close_to_tell": 3}}, "DD-PBE0 against HSE06": {"on_each_member's_sign": {"agree": 6, "disagree": 0}, "on_each_pair's_order": {"agree": 14, "disagree": 0, "too_close_to_tell": 1}, "mean_difference": -0.517, "mean_absolute_difference_as_percent_of_the_mean_size": 3.3, "mean_absolute_difference_in_changes_between_members_as_percent_of_their_mean_size": 3.5}, "r²SCAN against HSE06": {"on_each_member's_sign": {"agree": 6, "disagree": 0}, "on_each_pair's_order": {"agree": 13, "disagree": 0, "too_close_to_tell": 2}, "mean_difference": 1.68, "mean_absolute_difference_as_percent_of_the_mean_size": 10.6, "mean_absolute_difference_in_changes_between_members_as_percent_of_their_mean_size": 17.6}, "PBEsol against HSE06": {"on_each_member's_sign": {"agree": 6, "disagree": 0}, "on_each_pair's_order": {"agree": 12, "disagree": 0, "too_close_to_tell": 3}, "mean_difference": 3.94, "mean_absolute_difference_as_percent_of_the_mean_size": 24.9, "mean_absolute_difference_in_changes_between_members_as_percent_of_their_mean_size": 39.9}}}, {"quantity": "the principal hyperfine coupling of ¹⁷O, for the shell and along the axis where it's largest in HSE06, in MHz", "methods_and_checks": ["These are calculated by DFT in VASP, in HSE06, a dielectric-dependent PBE0, r²SCAN and PBEsol, all at HSE06's static structure, with no spin–orbit coupling. Even in the hybrids, a small isotropic part can be off by tens of per cent or more for that reason, as each record's tests on radicals show. Each cell has one k-point. For the same spin density a coupling goes as 1/S. Against measured couplings, HSE06's median error in size was 7% for nuclei other than transition-metal guests' own, which passed our check, and 39% for those, which missed it: d³ and d⁵ ions were too small, and the d⁷ and d⁸ ions of Co, Ni and Cu too large."], "members": [{"member": "C_Al, S = 1/2", "HSE06": -296.0, "DD-PBE0": -315.0, "r²SCAN": -307.0, "PBEsol": -193.0}, {"member": "F_O, S = 1/2", "HSE06": -289.0, "DD-PBE0": -309.0, "r²SCAN": -300.0, "PBEsol": -196.0}, {"member": "Ga_Al, S = 1", "HSE06": -145.0, "DD-PBE0": -155.0, "r²SCAN": -151.0, "PBEsol": -98.2}, {"member": "Mg_Al, S = 3/2", "note": "another state is close", "HSE06": -97.8, "DD-PBE0": -104.0, "r²SCAN": -103.0, "PBEsol": -67.7}, {"member": "Zn_Al, S = 3/2", "note": "another state is close", "HSE06": -95.3, "DD-PBE0": -100.0, "r²SCAN": -103.0, "PBEsol": -70.3}, {"member": "v_Al, S = 5/2", "note": "another state is close", "HSE06": -59.1, "DD-PBE0": -62.8, "r²SCAN": -62.4, "PBEsol": -40.9}], "agreement": {"margin": 1.0, "all methods": {"on_each_member's_sign": {"agree": 6, "disagree": 0}, "on_each_pair's_order": {"agree": 13, "disagree": 2}}, "DD-PBE0 against HSE06": {"on_each_member's_sign": {"agree": 6, "disagree": 0}, "on_each_pair's_order": {"agree": 15, "disagree": 0}, "mean_difference": -10.6, "mean_absolute_difference_as_percent_of_the_mean_size": 6.5, "mean_absolute_difference_in_changes_between_members_as_percent_of_their_mean_size": 7.1}, "r²SCAN against HSE06": {"on_each_member's_sign": {"agree": 6, "disagree": 0}, "on_each_pair's_order": {"agree": 14, "disagree": 0, "too_close_to_tell": 1}, "mean_difference": -7.37, "mean_absolute_difference_as_percent_of_the_mean_size": 4.5, "mean_absolute_difference_in_changes_between_members_as_percent_of_their_mean_size": 3.2}, "PBEsol against HSE06": {"on_each_member's_sign": {"agree": 6, "disagree": 0}, "on_each_pair's_order": {"agree": 13, "disagree": 2}, "mean_difference": 52.7, "mean_absolute_difference_as_percent_of_the_mean_size": 32.2, "mean_absolute_difference_in_changes_between_members_as_percent_of_their_mean_size": 35.6}}}]}